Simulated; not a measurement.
{"formula": "HfS2", "space_group": "P-3m1", "property": "Bader charges", "method": {"name": "r²SCAN+rVV10, with Bader's analysis of the density", "program": "our DFT code", "known_error": "In our tests on over 100 crystals, our DFT code's and VASP's mean charges of an element differed by 0.01 e in the median, and by about 0.3 e at most, in perchlorates, where our DFT code's match a calculation with all the electrons."}, "notes": ["A Bader charge is not an oxidation state: in a salt it's usually smaller, and in an alloy it also counts how the atoms share the space.", "Our own script averages the atoms' charges, and gives any maximum of the density on a bond between two like atoms of a non-metal or metalloid to those atoms.", "The values leave out spin–orbit coupling.", "The remaining notes are on the crystal's structure and ground state.", "A crystal with this formula and space group has been made, but this one began from another, predicted structure, and needn't have the same arrangement of atoms.", "The gap in r²SCAN+rVV10 is typically 20 to 30% too narrow, by our tests."], "caution": "The crystal's structure or ground state is in some doubt; see the notes after the results.", "structure": {"cell": {"a": 3.63, "c": 5.88}, "sites": [["Hf", "1a", 0, 0, 0], ["S", "2d", "1/3", "2/3", 0.2446]], "relaxed_in": "r²SCAN+rVV10", "starting_structure": "a guess, made by putting other elements into another crystal's structure, and relaxing or resizing it with learned potentials"}, "values": {"mean_charges_e": {"Hf": 2.24, "S": -1.12}, "mean_basin_volumes_Å3": {"Hf": 12.0, "S": 27.6}}, "ground_state": {"method": "r²SCAN+rVV10", "program": "our DFT code", "energy_above_hull_meV_per_atom": 0, "magnetic_order": "none"}, "notes_on_the_results": {"notes": ["The remaining notes are on the crystal's structure and ground state.", "The crystal's relaxation began in space group P-3m1 with 9 atoms in the primitive cell, and ended within 0.03 Å of a smaller cell in that group.", "Only estimates put some other structures of this formula higher, so one may still be lower. They rest on stored DFT results in our DFT code's r²SCAN, shifted by a fit to the scale of our DFT code's r²SCAN+rVV10. Only the shift depends on structures that a learned potential relaxed."]}, "run_times": {"this_property": ["Our DFT code, r²SCAN+rVV10 single point with Bader charges (3 atoms, 700 k-points): 7 s on 4 vCPUs (AMD EPYC)."]}}